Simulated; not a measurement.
{"formula": "CuCoSiS4", "space_group": "Imma", "property": "elastic stiffness", "method": {"name": "r²SCAN, from the stresses under strains of about 1% with the atoms relaxed, at 0 K", "program": "dft", "known_error": "In our tests of r²SCAN on semiconductors and insulators without moments, the bulk modulus was typically 6% from the measured one (167 crystals), and the shear modulus 4%, mostly too high (57)."}, "notes": ["The constants are the independent ones, in Voigt's notation, with x along a and y in the plane of a and b.", "The first three moduli are a polycrystal's, as Hill's means of Reuss's and Voigt's bounds, and they give the sound speeds and the Debye temperature. The hydrostatic bulk modulus is a single crystal's, in the limit of zero pressure. The minimum conductivity is Cahill's estimate of what vibrations alone would carry in the same solid fully disordered, at high temperature, and isn't the crystal's.", "An elastically stable crystal can still have unstable vibrations.", "The remaining notes are on the crystal's structure and ground state.", "r²SCAN puts Cu's and Ag's filled d levels too high, so such a compound's gap is typically 0.6 to 1.1 eV too narrow, and can close."], "structure": {"cell": {"a": 6.801, "b": 6.753, "c": 9.481}, "sites": [["Cu", "4e", 0, 0.25, 0.6308], ["Co", "4c", 0.25, 0.25, 0.25], ["Si", "4a", 0, 0, 0], ["S", "8h", 0, 0.0261, 0.2392], ["S", "8i", 0.2664, 0.25, 0.489]], "relaxed_in": "r²SCAN", "starting_structure": "a guess, made by putting other elements into a known structure and scaling its cell"}, "values": {"bulk_modulus_GPa": 116, "shear_modulus_GPa": 70.5, "young_modulus_GPa": 176, "poisson_ratio": 0.25, "elastically_stable": true, "elastic_constants_GPa": {"C11": 214, "C12": 51.0, "C13": 83.2, "C22": 218, "C23": 78.3, "C33": 190, "C44": 86.6, "C55": 87.5, "C66": 51.9}, "density_g_per_cm3": 4.25, "hydrostatic_bulk_modulus_GPa": 116, "bulk_modulus_bounds_GPa": [116, 116], "shear_modulus_bounds_GPa": [68.5, 72.5], "universal_anisotropy_index": 0.29, "bulk_over_shear_modulus": 1.65, "young_moduli_along_x_y_z_GPa": [176, 184, 141], "linear_compressibilities_along_x_y_z_per_TPa": [2.89, 2.9, 2.81], "longitudinal_sound_speed_km_per_s": 7.03, "transverse_sound_speed_km_per_s": 4.07, "mean_sound_speed_km_per_s": 4.52, "debye_temperature_K": 539, "minimum_lattice_thermal_conductivity_W_per_m_K": 1.4}, "ground_state": {"method": "r²SCAN", "program": "dft", "energy_above_hull_meV_per_atom": 0, "magnetic_order": "none"}, "run_times": {"this_property": ["r²SCAN relaxation in a fixed cell for the elastic constants, 7 runs (14 atoms, 6×6×6 k-mesh): from 13 s (1 step) to 40 s (4 steps) on 16 vCPUs, summing to 2.6 min."]}}